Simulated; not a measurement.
{"series": "Thermal ALD from Ru(CO)5 and Al(C2H5)3", "what_changes": "the film or its face", "about": "These values are gathered from the members' own records, and the series may have further members that aren't given here. A pair of members is compared in the methods that have both. The methods disagree on it if two put it in opposite orders, each by more than any stated margin, and it's otherwise too close to tell if one is within that margin. Signs are counted likewise. A percentage is null where the mean size is within the margin. Agreement between methods doesn't show that they're right.", "quantities": [{"quantity": "the lowest temperature at which the precursor by itself goes on depositing its metal, or a carbide, nitride, oxide or phosphide of it, in K", "methods_and_checks": ["Our own mean-field simulations of thermal ALD on one face of the film, every 25 °C from 50 to 650 °C, with rate constants from plane-wave DFT: rev-vdW-DF2's structures and vibrations, and each functional's single points. Doses are 10 Pa of the precursor for 2 s and 100 Pa of each co-reactant for 10 s. optB88-vdW is close kin to rev-vdW-DF2, and RPBE has no dispersion, which can give a molecule a false barrier to landing. The model has only the film's own surface and buries free carbon only where a quantity says so, so it can miss the decomposition that ends a real window. It assumes that by-products never return, so that an uphill cycle can run, that a dose of Si or B limits itself, and that just one layer of a compound film can react in a cycle, and mixes freely. It also assumes that H and a co-reactant's own species don't crowd the precursor's, though in DFT's layers they do. Many windows rest on that, so a note gives rev-vdW-DF2's value with shared crowding where it differs. Each cycle has its own list of steps, whose choice can change a carbon-bearing precursor's growth hundreds of times, and decide whether there is any. A full layer can jam, since a step's products need their whole size in it, which can give a false lack of growth. Growth can be very sensitive to those sizes: making one residue 7% smaller cut one cycle's a hundredfold, and giving fragments that differ only in H their own sizes, in place of one, moved some onsets by over 200 K, in several functionals alike. Growth counts as the film's where it's near its composition, the precursor doesn't go on depositing with its residues, and no one foreign solid stays favoured, with over one atom a nm² of its foreign elements on the face, through all the doses (in unlimited growth, the precursor's) of the last cycle, or of most of the last ones where they swing. One usually is after some dose, so a real film may be impure. Growth doesn't count as self-limited where a longer dose of the precursor, or of a co-reactant with Al or Zn, was found to raise the deposit steeply, to several layers. All four functionals put every checked deposition from a halide, a carbonyl or RuO4 too far uphill, by about half of its enthalpy's mean size, so a lack of growth, or etching, may be false even where they agree. This model missed our pass mark against published processes (70% of each outcome right, and temperatures within 50 K, better than guessing their median and 75% in order). So did an earlier version, whose cases guided its changes. It ran at its own doses, on flat faces, and is fitted to no case, but wasn't built blind to any. Growth counted, self-limited or not, at any temperature that the paper tried, unless one foreign solid stayed favoured. The figures are rev-vdW-DF2's. Its new cases are too few for a pass. Of 6 processes that grew the metal, it grew it in 3, but all of those are just old cases with one more dose. In 6 that grew an oxide or a nitride, it grew no metal, but nothing else either. For 7 precursors, its temperatures of decomposition were a mean 219 K from the published ones (42% of the absolute temperature; +162 K with its sign), or 120 K (23%; +40 K) if their carbon can become graphite, against 85 K for guessing their median. Many of the published ones are only upper bounds, and one is disputed. On the old cases, which are no test of the changes, it grew the metal in 19 of the 24 that did (RPBE in 4, and rev-vdW-DF2 in 2 if every adsorbate crowds every other), and wrongly in 3 of the 11 that didn't. It was off by 78 K (16%; +58 K) in 18 lowest reported temperatures of growth, against 47 K for guessing, and by 267 K (50%; +255 K) in 8 of decomposition, or 126 K (24%; +37 K) with graphite, against 86 K. Temperatures outside 50 to 650 °C count as those ends, and without graphite 9 of the 15 precursors didn't decompose below 650 °C. Most of the processes that grew the metal burn the ligands of Ru, Rh or Ir, and none confirms the model's growth from a chloride, or of a silicide or an aluminide. The model also missed our pass mark on published processes for Co, Cu, Ni, Pt, W and four nitrides, with no silicide or aluminide among them. They were listed beforehand, but the model was then changed after runs on closely related cycles, and a few weren't calculated. In rev-vdW-DF2 it grew the metal in 13 of 15 that did (7 if every adsorbate crowds every other, and 4 in RPBE), though two of those were only a Cu precursor's own decomposition. The count stayed at 13 until more of nitrogen's steps were added, which made it 14, but that came after these results had been seen, so the gain is no test. It grew the metal in just 2 of 12 more that had been set aside as poorer tests. It grew a conducting nitride in 2 of 10 that did, and only from 450 °C. Of 28 that gave an oxide, another nitride or nothing, it wrongly grew the conductor in 11 (4 with that crowding), and nothing in 14. With O₂ or O₃ as the only co-reactant, all 12 processes of Co, Cu, Ni and W really gave oxides, but it gave the metal in 7. It was off by a mean 122 K (23% of the absolute temperature; +89 K with its sign) in 11 lowest reported temperatures of growth, most of all on the nitrides, against 79 K for guessing their median. In 11 temperatures of decomposition, many only bounds and none on Cu or Ni, it was off by 264 K (51%; +264 K), or 135 K (26%; +84 K) with graphite, against 66 K. Those figures count as 650 °C the 2 that didn't grow below that, and the 7 that didn't decompose (1 with graphite)."], "members": [{"member": "RuAl(100)", "note": "Any metal from the precursor by itself grows at this compound face's rates, though it would soon cover the face, so such growth may be false. The precursor's carbon has no sink in the model's main runs, so any that stays shuts the face, and limits the growth by assumption. A lack of deposition by the precursor alone, or a window's upper end, is therefore no sign that it's stable. In the other limit, if its carbon can also become graphite with no barrier, which may be too easy, the precursor alone first goes on depositing at 425 °C in rev-vdW-DF2. Only bare C atoms and chains become graphite, so any other fragments can jam the face, and delay that by over 100 K.", "rev-vdW-DF2": 698.0, "r²SCAN+rVV10": 773.0, "optB88-vdW": 698.0, "RPBE": 798.0}, {"member": "RuAl(110)", "note": "Perhaps lower in RPBE. Any metal from the precursor by itself grows at this compound face's rates, though it would soon cover the face, so such growth may be false. The precursor's carbon has no sink in the model's main runs, so any that stays shuts the face, and limits the growth by assumption. A lack of deposition by the precursor alone, or a window's upper end, is therefore no sign that it's stable. In the other limit, if its carbon can also become graphite with no barrier, which may be too easy, the precursor alone first goes on depositing at 125 °C in rev-vdW-DF2. Only bare C atoms and chains become graphite, so any other fragments can jam the face, and delay that by over 100 K.", "rev-vdW-DF2": 398.0, "r²SCAN+rVV10": 423.0, "optB88-vdW": 373.0, "RPBE": 323.0}], "agreement": {"margin": 25.0, "all methods but RPBE": {"on_each_member's_sign": {"agree": 2, "disagree": 0}, "on_each_pair's_order": {"agree": 1, "disagree": 0}}, "all methods": {"on_each_member's_sign": {"agree": 2, "disagree": 0}, "on_each_pair's_order": {"agree": 1, "disagree": 0}}, "r²SCAN+rVV10 against rev-vdW-DF2": {"on_each_member's_sign": {"agree": 2, "disagree": 0}, "on_each_pair's_order": {"agree": 1, "disagree": 0}, "mean_difference": 50.0, "mean_absolute_difference_as_percent_of_the_mean_size": 9.1, "mean_absolute_difference_in_changes_between_members_as_percent_of_their_mean_size": 16.7}, "optB88-vdW against rev-vdW-DF2": {"on_each_member's_sign": {"agree": 2, "disagree": 0}, "on_each_pair's_order": {"agree": 1, "disagree": 0}, "mean_difference": -12.5, "mean_absolute_difference_as_percent_of_the_mean_size": 2.3, "mean_absolute_difference_in_changes_between_members_as_percent_of_their_mean_size": 8.3}, "RPBE against rev-vdW-DF2": {"on_each_member's_sign": {"agree": 2, "disagree": 0}, "on_each_pair's_order": {"agree": 1, "disagree": 0}, "mean_difference": 12.5, "mean_absolute_difference_as_percent_of_the_mean_size": 16.0, "mean_absolute_difference_in_changes_between_members_as_percent_of_their_mean_size": 58.3}}}, {"quantity": "the lowest temperature at which the precursor by itself goes on depositing if its carbon can also become graphite with no barrier, in K", "methods_and_checks": ["Our own mean-field simulations of thermal ALD on one face of the film, every 25 °C from 50 to 650 °C, with rate constants from plane-wave DFT: rev-vdW-DF2's structures and vibrations, and each functional's single points. Doses are 10 Pa of the precursor for 2 s and 100 Pa of each co-reactant for 10 s. optB88-vdW is close kin to rev-vdW-DF2, and RPBE has no dispersion, which can give a molecule a false barrier to landing. The model has only the film's own surface and buries free carbon only where a quantity says so, so it can miss the decomposition that ends a real window. It assumes that by-products never return, so that an uphill cycle can run, that a dose of Si or B limits itself, and that just one layer of a compound film can react in a cycle, and mixes freely. It also assumes that H and a co-reactant's own species don't crowd the precursor's, though in DFT's layers they do. Many windows rest on that, so a note gives rev-vdW-DF2's value with shared crowding where it differs. Each cycle has its own list of steps, whose choice can change a carbon-bearing precursor's growth hundreds of times, and decide whether there is any. A full layer can jam, since a step's products need their whole size in it, which can give a false lack of growth. Growth can be very sensitive to those sizes: making one residue 7% smaller cut one cycle's a hundredfold, and giving fragments that differ only in H their own sizes, in place of one, moved some onsets by over 200 K, in several functionals alike. Growth counts as the film's where it's near its composition, the precursor doesn't go on depositing with its residues, and no one foreign solid stays favoured, with over one atom a nm² of its foreign elements on the face, through all the doses (in unlimited growth, the precursor's) of the last cycle, or of most of the last ones where they swing. One usually is after some dose, so a real film may be impure. Growth doesn't count as self-limited where a longer dose of the precursor, or of a co-reactant with Al or Zn, was found to raise the deposit steeply, to several layers. All four functionals put every checked deposition from a halide, a carbonyl or RuO4 too far uphill, by about half of its enthalpy's mean size, so a lack of growth, or etching, may be false even where they agree. This model missed our pass mark against published processes (70% of each outcome right, and temperatures within 50 K, better than guessing their median and 75% in order). So did an earlier version, whose cases guided its changes. It ran at its own doses, on flat faces, and is fitted to no case, but wasn't built blind to any. Growth counted, self-limited or not, at any temperature that the paper tried, unless one foreign solid stayed favoured. The figures are rev-vdW-DF2's. Its new cases are too few for a pass. Of 6 processes that grew the metal, it grew it in 3, but all of those are just old cases with one more dose. In 6 that grew an oxide or a nitride, it grew no metal, but nothing else either. For 7 precursors, its temperatures of decomposition were a mean 219 K from the published ones (42% of the absolute temperature; +162 K with its sign), or 120 K (23%; +40 K) if their carbon can become graphite, against 85 K for guessing their median. Many of the published ones are only upper bounds, and one is disputed. On the old cases, which are no test of the changes, it grew the metal in 19 of the 24 that did (RPBE in 4, and rev-vdW-DF2 in 2 if every adsorbate crowds every other), and wrongly in 3 of the 11 that didn't. It was off by 78 K (16%; +58 K) in 18 lowest reported temperatures of growth, against 47 K for guessing, and by 267 K (50%; +255 K) in 8 of decomposition, or 126 K (24%; +37 K) with graphite, against 86 K. Temperatures outside 50 to 650 °C count as those ends, and without graphite 9 of the 15 precursors didn't decompose below 650 °C. Most of the processes that grew the metal burn the ligands of Ru, Rh or Ir, and none confirms the model's growth from a chloride, or of a silicide or an aluminide. The model also missed our pass mark on published processes for Co, Cu, Ni, Pt, W and four nitrides, with no silicide or aluminide among them. They were listed beforehand, but the model was then changed after runs on closely related cycles, and a few weren't calculated. In rev-vdW-DF2 it grew the metal in 13 of 15 that did (7 if every adsorbate crowds every other, and 4 in RPBE), though two of those were only a Cu precursor's own decomposition. The count stayed at 13 until more of nitrogen's steps were added, which made it 14, but that came after these results had been seen, so the gain is no test. It grew the metal in just 2 of 12 more that had been set aside as poorer tests. It grew a conducting nitride in 2 of 10 that did, and only from 450 °C. Of 28 that gave an oxide, another nitride or nothing, it wrongly grew the conductor in 11 (4 with that crowding), and nothing in 14. With O₂ or O₃ as the only co-reactant, all 12 processes of Co, Cu, Ni and W really gave oxides, but it gave the metal in 7. It was off by a mean 122 K (23% of the absolute temperature; +89 K with its sign) in 11 lowest reported temperatures of growth, most of all on the nitrides, against 79 K for guessing their median. In 11 temperatures of decomposition, many only bounds and none on Cu or Ni, it was off by 264 K (51%; +264 K), or 135 K (26%; +84 K) with graphite, against 66 K. Those figures count as 650 °C the 2 that didn't grow below that, and the 7 that didn't decompose (1 with graphite)."], "members": [{"member": "RuAl(100)", "note": "Any metal from the precursor by itself grows at this compound face's rates, though it would soon cover the face, so such growth may be false. The precursor's carbon has no sink in the model's main runs, so any that stays shuts the face, and limits the growth by assumption. A lack of deposition by the precursor alone, or a window's upper end, is therefore no sign that it's stable. In the other limit, if its carbon can also become graphite with no barrier, which may be too easy, the precursor alone first goes on depositing at 425 °C in rev-vdW-DF2. Only bare C atoms and chains become graphite, so any other fragments can jam the face, and delay that by over 100 K.", "rev-vdW-DF2": 698.0, "r²SCAN+rVV10": 773.0, "optB88-vdW": 698.0, "RPBE": 798.0}, {"member": "RuAl(110)", "note": "Perhaps lower in RPBE. Any metal from the precursor by itself grows at this compound face's rates, though it would soon cover the face, so such growth may be false. The precursor's carbon has no sink in the model's main runs, so any that stays shuts the face, and limits the growth by assumption. A lack of deposition by the precursor alone, or a window's upper end, is therefore no sign that it's stable. In the other limit, if its carbon can also become graphite with no barrier, which may be too easy, the precursor alone first goes on depositing at 125 °C in rev-vdW-DF2. Only bare C atoms and chains become graphite, so any other fragments can jam the face, and delay that by over 100 K.", "rev-vdW-DF2": 398.0, "r²SCAN+rVV10": 423.0, "optB88-vdW": 373.0, "RPBE": 323.0}], "agreement": {"margin": 25.0, "all methods but RPBE": {"on_each_member's_sign": {"agree": 2, "disagree": 0}, "on_each_pair's_order": {"agree": 1, "disagree": 0}}, "all methods": {"on_each_member's_sign": {"agree": 2, "disagree": 0}, "on_each_pair's_order": {"agree": 1, "disagree": 0}}, "r²SCAN+rVV10 against rev-vdW-DF2": {"on_each_member's_sign": {"agree": 2, "disagree": 0}, "on_each_pair's_order": {"agree": 1, "disagree": 0}, "mean_difference": 50.0, "mean_absolute_difference_as_percent_of_the_mean_size": 9.1, "mean_absolute_difference_in_changes_between_members_as_percent_of_their_mean_size": 16.7}, "optB88-vdW against rev-vdW-DF2": {"on_each_member's_sign": {"agree": 2, "disagree": 0}, "on_each_pair's_order": {"agree": 1, "disagree": 0}, "mean_difference": -12.5, "mean_absolute_difference_as_percent_of_the_mean_size": 2.3, "mean_absolute_difference_in_changes_between_members_as_percent_of_their_mean_size": 8.3}, "RPBE against rev-vdW-DF2": {"on_each_member's_sign": {"agree": 2, "disagree": 0}, "on_each_pair's_order": {"agree": 1, "disagree": 0}, "mean_difference": 12.5, "mean_absolute_difference_as_percent_of_the_mean_size": 16.0, "mean_absolute_difference_in_changes_between_members_as_percent_of_their_mean_size": 58.3}}}, {"quantity": "the width of the film's window of self-limited growth up to 400 °C, in K (25 for each temperature in it)", "methods_and_checks": ["Our own mean-field simulations of thermal ALD on one face of the film, every 25 °C from 50 to 650 °C, with rate constants from plane-wave DFT: rev-vdW-DF2's structures and vibrations, and each functional's single points. Doses are 10 Pa of the precursor for 2 s and 100 Pa of each co-reactant for 10 s. optB88-vdW is close kin to rev-vdW-DF2, and RPBE has no dispersion, which can give a molecule a false barrier to landing. The model has only the film's own surface and buries free carbon only where a quantity says so, so it can miss the decomposition that ends a real window. It assumes that by-products never return, so that an uphill cycle can run, that a dose of Si or B limits itself, and that just one layer of a compound film can react in a cycle, and mixes freely. It also assumes that H and a co-reactant's own species don't crowd the precursor's, though in DFT's layers they do. Many windows rest on that, so a note gives rev-vdW-DF2's value with shared crowding where it differs. Each cycle has its own list of steps, whose choice can change a carbon-bearing precursor's growth hundreds of times, and decide whether there is any. A full layer can jam, since a step's products need their whole size in it, which can give a false lack of growth. Growth can be very sensitive to those sizes: making one residue 7% smaller cut one cycle's a hundredfold, and giving fragments that differ only in H their own sizes, in place of one, moved some onsets by over 200 K, in several functionals alike. Growth counts as the film's where it's near its composition, the precursor doesn't go on depositing with its residues, and no one foreign solid stays favoured, with over one atom a nm² of its foreign elements on the face, through all the doses (in unlimited growth, the precursor's) of the last cycle, or of most of the last ones where they swing. One usually is after some dose, so a real film may be impure. Growth doesn't count as self-limited where a longer dose of the precursor, or of a co-reactant with Al or Zn, was found to raise the deposit steeply, to several layers. All four functionals put every checked deposition from a halide, a carbonyl or RuO4 too far uphill, by about half of its enthalpy's mean size, so a lack of growth, or etching, may be false even where they agree. This model missed our pass mark against published processes (70% of each outcome right, and temperatures within 50 K, better than guessing their median and 75% in order). So did an earlier version, whose cases guided its changes. It ran at its own doses, on flat faces, and is fitted to no case, but wasn't built blind to any. Growth counted, self-limited or not, at any temperature that the paper tried, unless one foreign solid stayed favoured. The figures are rev-vdW-DF2's. Its new cases are too few for a pass. Of 6 processes that grew the metal, it grew it in 3, but all of those are just old cases with one more dose. In 6 that grew an oxide or a nitride, it grew no metal, but nothing else either. For 7 precursors, its temperatures of decomposition were a mean 219 K from the published ones (42% of the absolute temperature; +162 K with its sign), or 120 K (23%; +40 K) if their carbon can become graphite, against 85 K for guessing their median. Many of the published ones are only upper bounds, and one is disputed. On the old cases, which are no test of the changes, it grew the metal in 19 of the 24 that did (RPBE in 4, and rev-vdW-DF2 in 2 if every adsorbate crowds every other), and wrongly in 3 of the 11 that didn't. It was off by 78 K (16%; +58 K) in 18 lowest reported temperatures of growth, against 47 K for guessing, and by 267 K (50%; +255 K) in 8 of decomposition, or 126 K (24%; +37 K) with graphite, against 86 K. Temperatures outside 50 to 650 °C count as those ends, and without graphite 9 of the 15 precursors didn't decompose below 650 °C. Most of the processes that grew the metal burn the ligands of Ru, Rh or Ir, and none confirms the model's growth from a chloride, or of a silicide or an aluminide. The model also missed our pass mark on published processes for Co, Cu, Ni, Pt, W and four nitrides, with no silicide or aluminide among them. They were listed beforehand, but the model was then changed after runs on closely related cycles, and a few weren't calculated. In rev-vdW-DF2 it grew the metal in 13 of 15 that did (7 if every adsorbate crowds every other, and 4 in RPBE), though two of those were only a Cu precursor's own decomposition. The count stayed at 13 until more of nitrogen's steps were added, which made it 14, but that came after these results had been seen, so the gain is no test. It grew the metal in just 2 of 12 more that had been set aside as poorer tests. It grew a conducting nitride in 2 of 10 that did, and only from 450 °C. Of 28 that gave an oxide, another nitride or nothing, it wrongly grew the conductor in 11 (4 with that crowding), and nothing in 14. With O₂ or O₃ as the only co-reactant, all 12 processes of Co, Cu, Ni and W really gave oxides, but it gave the metal in 7. It was off by a mean 122 K (23% of the absolute temperature; +89 K with its sign) in 11 lowest reported temperatures of growth, most of all on the nitrides, against 79 K for guessing their median. In 11 temperatures of decomposition, many only bounds and none on Cu or Ni, it was off by 264 K (51%; +264 K), or 135 K (26%; +84 K) with graphite, against 66 K. Those figures count as 650 °C the 2 that didn't grow below that, and the 7 that didn't decompose (1 with graphite)."], "members": [{"member": "RuAl(100)", "note": "Any metal from the precursor by itself grows at this compound face's rates, though it would soon cover the face, so such growth may be false. The precursor's carbon has no sink in the model's main runs, so any that stays shuts the face, and limits the growth by assumption. A lack of deposition by the precursor alone, or a window's upper end, is therefore no sign that it's stable. In the other limit, if its carbon can also become graphite with no barrier, which may be too easy, the precursor alone first goes on depositing at 425 °C in rev-vdW-DF2. Only bare C atoms and chains become graphite, so any other fragments can jam the face, and delay that by over 100 K.", "rev-vdW-DF2": 0.0, "r²SCAN+rVV10": 0.0, "optB88-vdW": 0.0, "RPBE": 0.0}, {"member": "RuAl(110)", "note": "Any metal from the precursor by itself grows at this compound face's rates, though it would soon cover the face, so such growth may be false. The precursor's carbon has no sink in the model's main runs, so any that stays shuts the face, and limits the growth by assumption. A lack of deposition by the precursor alone, or a window's upper end, is therefore no sign that it's stable. In the other limit, if its carbon can also become graphite with no barrier, which may be too easy, the precursor alone first goes on depositing at 125 °C in rev-vdW-DF2. Only bare C atoms and chains become graphite, so any other fragments can jam the face, and delay that by over 100 K.", "rev-vdW-DF2": 0.0, "r²SCAN+rVV10": 0.0, "optB88-vdW": 0.0, "RPBE": 0.0}], "agreement": {"margin": 25.0, "all methods but RPBE": {"on_each_member's_sign": {"agree": 0, "disagree": 0, "too_close_to_tell": 2}, "on_each_pair's_order": {"agree": 0, "disagree": 0, "too_close_to_tell": 1}}, "all methods": {"on_each_member's_sign": {"agree": 0, "disagree": 0, "too_close_to_tell": 2}, "on_each_pair's_order": {"agree": 0, "disagree": 0, "too_close_to_tell": 1}}, "r²SCAN+rVV10 against rev-vdW-DF2": {"on_each_member's_sign": {"agree": 0, "disagree": 0, "too_close_to_tell": 2}, "on_each_pair's_order": {"agree": 0, "disagree": 0, "too_close_to_tell": 1}, "mean_difference": 0.0, "mean_absolute_difference_as_percent_of_the_mean_size": null, "mean_absolute_difference_in_changes_between_members_as_percent_of_their_mean_size": null}, "optB88-vdW against rev-vdW-DF2": {"on_each_member's_sign": {"agree": 0, "disagree": 0, "too_close_to_tell": 2}, "on_each_pair's_order": {"agree": 0, "disagree": 0, "too_close_to_tell": 1}, "mean_difference": 0.0, "mean_absolute_difference_as_percent_of_the_mean_size": null, "mean_absolute_difference_in_changes_between_members_as_percent_of_their_mean_size": null}, "RPBE against rev-vdW-DF2": {"on_each_member's_sign": {"agree": 0, "disagree": 0, "too_close_to_tell": 2}, "on_each_pair's_order": {"agree": 0, "disagree": 0, "too_close_to_tell": 1}, "mean_difference": 0.0, "mean_absolute_difference_as_percent_of_the_mean_size": null, "mean_absolute_difference_in_changes_between_members_as_percent_of_their_mean_size": null}}}]}